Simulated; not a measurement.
{"material": "F-43m SiGe(110) on Fm-3m PbSe(110)", "family": "junctions of semiconductors and insulators", "design": {"substrate": "PbSe", "film": "SiGe", "fit": 1}, "method": "One abrupt interface between two stoichiometric slabs in vacuum, at 0 K, with the film strained to the substrate. Indices are on the axes of each space group's standard setting. Each crystal was relaxed beforehand in r²SCAN+rVV10 in VASP. The learned potential PET-MAD ranked its faces and endings, and with D3 chose the arrangement, and but for magnetic metals and some other magnets set the film's thinning and inner displacements and each slab's far face, which DFT holds as they are. r²SCAN+rVV10 in our DFT code (PAW, 480 eV, dipole correction) relaxed up to 6 Å on each side of the interface, and the same atoms of each slab alone, for up to three pairs of endings. The values are those of the pair with the highest work of separation less the cost of its two cuts, which is the potential's less what the bare slabs gain in DFT. Band edges are those of the unstrained bulk crystals in HSE06, plus any spin–orbit shift, lined up by the atoms' potentials in each slab's middle, and followed to the interface along any field there. The spin–orbit shifts of PbSe are HSE06's own, on that build. They're how far the whole zone's edges move, against the mean potential, when the coupling is turned on. The spin–orbit shifts of SiGe are from r²SCAN in VASP. A bare slab's levels follow its field only until a band edge reaches the Fermi level, but the dipole follows it all the way, as the joined cell's levels do.", "check_against_measurements": {"summary": "The valence offsets were compared with published measurements on 103 pairs, whatever face was measured, and the conduction offsets on 40, many of them derived from measured gaps. They were 0.91 and 0.93 eV off (root mean square). Half of the valence offsets were within 0.38 eV, but 19 missed by over 1 eV, and the worst by 3.9 eV. Sorted afterwards, those with a face that is said to be made neutral by a partly filled plane, or with a warning of a field, did no better than predicting no change, and those with a gap of over 6 eV were about 1.2 eV off. The work and the dipole are unchecked. About a fifth of the library was added after this comparison: most of its magnets, ordered alloys and semimetals, every crystal of over 24 atoms, and those with Pr, Nd or a noble gas.", "properties": {"valence offset": {"bar": "missed, with a mean error in a change of 0.92 eV, against a bar of 0.35 and 1.76 for predicting no change", "least_change_taken_as_resolved": "0.95 eV"}, "conduction offset": {"bar": "missed, with a mean error in a change of 0.70 eV, against a bar of 0.35 and 1.42 for predicting no change", "least_change_taken_as_resolved": "0.95 eV"}}}, "known_limit": "Our DFT code often warns that a k-mesh, which is shifted off Γ, lacks the crystal's symmetry. For 107 bulk crystals with that warning, the HSE06 gaps were within 0.1 eV of VASP's. Its effect on the slabs is untested.", "warnings": ["Nothing tests how far the two crystals would react in time, or whether this interface could be grown. Other faces, endings or oxygen contents can give very different values."], "caution": "Some of these results are doubtful; see the notes after them.", "substrate": {"formula": "PbSe", "space_group": "Fm-3m", "lattice_lengths_A": [6.145, 6.145, 6.145], "face": "(110)", "cells_in_the_ending": 1, "outer_planes_before_relaxing": "PbSe, PbSe at 2.2 Å", "on_the_relaxed_bare_face": "each element's outermost atom lies at a depth of 0.0 Å for Se and 0.0 Å for Pb", "hse06_gap_eV": 0.15, "r2scan_rvv10_gap_without_spin_orbit_coupling_eV": 0.57, "spin_orbit_coupling_included": true, "bare_ionisation_energy_eV": 4.63, "bare_electron_affinity_eV": 4.48}, "film": {"formula": "SiGe", "space_group": "F-43m", "lattice_lengths_A": [5.53, 5.53, 5.53], "face": "(110)", "cells_in_the_ending": 1, "outer_planes_before_relaxing": "SiGe, SiGe at 2.0 Å", "on_the_relaxed_bare_face": "each element's outermost atom lies at a depth of 0.0 Å for Ge and 0.8 Å for Si", "note": "The lattice lengths are the unstrained crystal's, and the bare levels the strained film's.", "hse06_gap_eV": 1.01, "r2scan_rvv10_gap_without_spin_orbit_coupling_eV": 0.72, "spin_orbit_coupling_included": true, "bare_ionisation_energy_eV": null, "bare_electron_affinity_eV": null}, "fit": "4 cells of SiGe(110) on 3 of PbSe(110), with [1-10] along [1-1-2], in 80.1 Å² and 170 atoms; the film is strained by −3.8% and −3.8% in the plane and +2.7% along its normal", "values": {"valence_offset_eV": null, "conduction_offset_eV": null, "work_of_separation_J_per_m2": 1.02, "shortest_distance_across_A": 2.28, "interface_dipole_eV": null, "alignment": null}, "standard_errors": {}, "definitions": {"valence_offset_eV": "The film's valence edge less the substrate's.", "conduction_offset_eV": "The film's conduction edge less the substrate's.", "work_of_separation_J_per_m2": "The energy to part the interface into two relaxed slabs, with the film still strained.", "shortest_distance_across_A": "The shortest distance between an atom of the substrate and one of the film.", "interface_dipole_eV": "How far joining raises the film's levels against the substrate's, from where a common vacuum level puts them."}, "search": ["the learned potential PET-MAD, with D3's dispersion, relaxed 32 placings, and has a work of separation of 1.02 J/m² for this one", "PbSe ends, before relaxing and in one cell of its face, in PbSe, PbSe at 2.2 Å", "SiGe ends, before relaxing and in one cell of its face, in SiGe, SiGe at 2.0 Å", "the far face of SiGe, away from the interface, is capped with hydrogen, which the count of atoms includes"], "other_endings": [], "bonding": "shortest distance across 2.28 Å (Si–Se, the film's atom first); contacts within 1.17 times their covalent radii and 0.7 Å of both atoms' shortest: Si–Se 2.5 per nm² at 2.28–2.29 Å, Ge–Se 1.2 per nm² at 2.47 Å, Si–Pb 2.5 per nm² at 2.81–2.90 Å, Ge–Pb 3.7 per nm² at 2.82–3.10 Å", "structure": {"cell_A": [[4.345, 6.145, 0.0], [-8.69, 6.145, 0.0], [0.0, 0.0, 60.48]], "symbols": "Pb Se Pb Se Pb Se Pb Se Pb Se Pb Se Pb Se Pb Se Pb Se Pb Se Pb Se Pb Se Pb Se Pb Se Pb Se Pb Se Pb Se Pb Se Pb Se Pb Se Pb Se Pb Se Pb Se Pb Se Pb Se Pb Se Pb Se Pb Se Pb Se Pb Se Pb Se Pb Se Pb Se Ge Si Ge Si Ge Si Ge Si Ge Si Ge Si Ge Si Ge Si Ge Si Ge Si Ge Si Ge Si H H Ge Si Ge Si Ge Si Ge Si Ge Si Ge Si Ge Si Ge Si Ge Si Ge Si Ge Si Ge Si H H Ge Si Ge Si Ge Si Ge Si Ge Si Ge Si Ge Si Ge Si Ge Si Ge Si Ge Si Ge Si H H Ge Si Ge Si Ge Si Ge Si Ge Si Ge Si Ge Si Ge Si Ge Si Ge Si Ge Si Ge Si H H", "substrate_atoms": 66, "positions_from_the_learned_potential_A": [[-4.34, 6.34, 6.58], [-4.35, 9.13, 6.54], [-2.18, 9.23, 8.48], [-2.17, 6.14, 8.51], [-4.34, 6.17, 10.89], [-4.34, 9.18, 10.89], [-2.17, 9.22, 12.97], [-2.17, 6.14, 12.97], [-4.35, 6.14, 15.14], [-4.35, 9.22, 15.14], [-2.17, 9.22, 17.32], [-2.17, 6.14, 17.32], [-4.35, 6.14, 19.49], [-4.35, 9.22, 19.49], [-2.17, 9.22, 21.66], [-2.17, 6.14, 21.66], [-4.37, 6.1, 23.98], [-4.3, 9.2, 23.99], [-2.21, 9.42, 26.0], [-2.08, 6.11, 25.93], [-2.57, 7.65, 28.98], [-5.14, 9.95, 28.55], [0.0, 0.2, 6.58], [-0.0, 2.99, 6.54], [2.17, 3.08, 8.48], [-6.52, 6.14, 8.51], [0.0, 0.03, 10.89], [0.0, 3.04, 10.89], [2.17, 3.07, 12.97], [-6.52, 6.14, 12.97], [0.0, 0.0, 15.14], [0.0, 3.07, 15.14], [2.17, 3.07, 17.32], [-6.52, 6.14, 17.32], [0.0, 0.0, 19.49], [0.0, 3.07, 19.49], [2.17, 3.07, 21.66], [-6.52, 6.14, 21.66], [-8.57, 6.22, 23.89], [0.02, 3.06, 23.81], [2.15, 3.06, 25.93], [-6.57, 6.14, 26.08], [-0.17, 0.41, 28.48], [0.08, 3.6, 28.43], [0.0, 6.34, 6.58], [-0.0, 9.13, 6.54], [-2.18, 3.08, 8.48], [2.17, 6.14, 8.51], [0.0, 6.17, 10.89], [0.0, 9.18, 10.89], [-2.17, 3.07, 12.97], [2.17, 6.14, 12.97], [0.0, 6.14, 15.14], [-4.35, 3.07, 15.14], [-2.17, 3.07, 17.32], [2.17, 6.14, 17.32], [0.0, 6.14, 19.49], [-4.35, 3.07, 19.49], [-2.17, 3.07, 21.66], [2.17, 6.14, 21.66], [-0.01, 6.14, 23.8], [-0.09, 9.22, 23.98], [-2.16, 3.35, 26.49], [2.19, 6.01, 25.73], [0.35, 6.41, 27.8], [-3.98, 3.8, 28.7], [-3.8, 3.92, 52.74], [-3.83, 6.26, 52.75], [-2.69, 10.06, 50.74], [-2.75, 3.19, 50.75], [-3.78, 3.92, 48.74], [-1.66, 9.33, 48.74], [-2.7, 10.06, 46.74], [-2.74, 3.18, 46.74], [-3.78, 3.92, 44.73], [-1.66, 9.33, 44.73], [1.65, 6.99, 42.72], [-2.74, 3.18, 42.72], [-3.78, 3.92, 40.71], [-1.66, 9.33, 40.71], [-2.7, 10.06, 38.7], [-2.74, 3.18, 38.7], [-3.78, 3.92, 36.69], [-1.66, 9.33, 36.69], [-2.74, 10.1, 34.74], [-2.73, 3.18, 34.68], [-3.79, 3.92, 32.69], [-1.65, 9.32, 32.82], [-2.56, 9.9, 30.76], [-2.9, 3.13, 30.59], [-3.02, 3.37, 53.94], [-4.61, 6.81, 53.9], [0.55, 0.85, 52.74], [0.51, 3.18, 52.75], [1.65, 6.99, 50.74], [-7.09, 6.26, 50.75], [0.56, 0.84, 48.74], [2.69, 6.25, 48.74], [1.65, 6.99, 46.74], [-7.09, 6.25, 46.74], [0.56, 0.84, 44.73], [2.69, 6.25, 44.73], [-2.7, 10.06, 42.72], [-7.09, 6.25, 42.72], [0.56, 0.84, 40.71], [2.69, 6.25, 40.71], [1.65, 6.99, 38.7], [-7.09, 6.25, 38.7], [0.56, 0.84, 36.69], [2.69, 6.25, 36.69], [1.68, 6.99, 34.67], [-7.11, 6.29, 34.67], [-8.07, 6.93, 32.57], [2.69, 6.3, 32.61], [1.74, 6.94, 30.52], [-7.01, 6.12, 30.54], [-7.36, 6.45, 53.94], [-0.26, 3.73, 53.9], [-1.62, 7.0, 52.74], [-1.66, 9.33, 52.75], [-4.87, 6.99, 50.74], [-0.57, 6.26, 50.75], [-1.61, 6.99, 48.74], [-3.83, 6.25, 48.74], [-4.87, 6.99, 46.74], [-0.57, 6.25, 46.74], [-1.61, 6.99, 44.73], [-3.83, 6.25, 44.73], [-0.53, 3.92, 42.72], [-0.57, 6.25, 42.72], [-1.61, 6.99, 40.71], [-3.83, 6.25, 40.71], [-4.87, 6.99, 38.7], [-0.57, 6.25, 38.7], [-1.61, 6.99, 36.69], [-3.83, 6.25, 36.69], [-4.88, 7.0, 34.69], [-0.53, 6.21, 34.73], [-1.6, 6.99, 32.8], [-3.84, 6.27, 32.68], [-4.78, 6.94, 30.6], [-0.64, 6.45, 30.72], [-0.84, 6.45, 53.94], [-2.43, 9.88, 53.9], [2.72, 3.92, 52.74], [2.68, 6.26, 52.75], [-0.52, 3.92, 50.74], [-4.92, 9.33, 50.75], [2.73, 3.92, 48.74], [0.52, 3.18, 48.74], [-0.53, 3.92, 46.74], [-4.91, 9.33, 46.74], [2.73, 3.92, 44.73], [0.52, 3.18, 44.73], [-4.87, 6.99, 42.72], [-4.91, 9.33, 42.72], [2.73, 3.92, 40.71], [0.52, 3.18, 40.71], [-0.53, 3.92, 38.7], [-4.91, 9.33, 38.7], [2.73, 3.92, 36.69], [0.52, 3.18, 36.69], [-0.49, 3.87, 34.65], [-4.96, 9.35, 34.64], [2.67, 3.96, 32.62], [0.47, 3.15, 32.56], [-0.75, 4.09, 30.68], [-4.83, 9.29, 30.73], [-5.19, 9.52, 53.94], [1.91, 6.81, 53.9]], "relaxed_positions_A": [[-4.34, 6.34, 6.58], [-4.35, 9.13, 6.54], [-2.18, 9.23, 8.48], [-2.17, 6.14, 8.51], [-4.34, 6.17, 10.89], [-4.34, 9.18, 10.89], [-2.17, 9.22, 12.97], [-2.17, 6.14, 12.97], [-4.35, 6.14, 15.14], [-4.35, 9.22, 15.14], [-2.17, 9.22, 17.32], [-2.17, 6.14, 17.32], [-4.35, 6.14, 19.49], [-4.35, 9.22, 19.49], [-2.17, 9.22, 21.66], [-2.17, 6.14, 21.66], [-4.37, 6.15, 23.95], [-4.3, 9.24, 23.93], [-2.23, 9.5, 25.96], [-2.18, 6.26, 26.08], [-2.62, 7.56, 29.04], [-5.11, 9.89, 28.45], [0.0, 0.2, 6.58], [-0.0, 2.99, 6.54], [2.17, 3.08, 8.48], [-6.52, 6.14, 8.51], [0.0, 0.03, 10.89], [0.0, 3.04, 10.89], [2.17, 3.07, 12.97], [-6.52, 6.14, 12.97], [0.0, 0.0, 15.14], [0.0, 3.07, 15.14], [2.17, 3.07, 17.32], [-6.52, 6.14, 17.32], [0.0, 0.0, 19.49], [0.0, 3.07, 19.49], [2.17, 3.07, 21.66], [-6.52, 6.14, 21.66], [-8.59, 6.25, 23.85], [-0.05, 3.12, 23.85], [2.12, 3.11, 25.86], [-6.54, 6.21, 26.03], [-0.25, 0.43, 28.37], [0.07, 3.56, 28.31], [0.0, 6.34, 6.58], [-0.0, 9.13, 6.54], [-2.18, 3.08, 8.48], [2.17, 6.14, 8.51], [0.0, 6.17, 10.89], [0.0, 9.18, 10.89], [-2.17, 3.07, 12.97], [2.17, 6.14, 12.97], [0.0, 6.14, 15.14], [-4.35, 3.07, 15.14], [-2.17, 3.07, 17.32], [2.17, 6.14, 17.32], [0.0, 6.14, 19.49], [-4.35, 3.07, 19.49], [-2.17, 3.07, 21.66], [2.17, 6.14, 21.66], [-0.02, 6.2, 23.8], [-0.09, 9.27, 23.98], [-2.23, 3.41, 26.46], [2.21, 6.11, 25.71], [0.31, 6.41, 27.76], [-4.05, 3.76, 28.77], [-3.7, 3.84, 52.68], [-3.74, 6.17, 52.69], [-2.6, 9.98, 50.69], [-2.65, 3.1, 50.69], [-3.69, 3.83, 48.68], [-1.56, 9.24, 48.69], [-2.6, 9.98, 46.68], [-2.65, 3.1, 46.68], [-3.69, 3.83, 44.67], [-1.56, 9.24, 44.67], [1.74, 6.91, 42.66], [-2.65, 3.1, 42.67], [-3.69, 3.83, 40.66], [-1.56, 9.24, 40.66], [-2.6, 9.98, 38.65], [-2.65, 3.1, 38.65], [-3.69, 3.83, 36.64], [-1.56, 9.24, 36.64], [-2.65, 10.02, 34.69], [-2.62, 3.1, 34.63], [-3.68, 3.85, 32.65], [-1.54, 9.25, 32.76], [-2.57, 10.0, 30.8], [-2.82, 3.04, 30.56], [-2.92, 3.29, 53.89], [-4.51, 6.72, 53.85], [0.64, 0.77, 52.68], [0.61, 3.1, 52.69], [1.75, 6.91, 50.69], [-7.0, 6.18, 50.69], [0.66, 0.76, 48.68], [2.78, 6.17, 48.69], [1.74, 6.91, 46.68], [-6.99, 6.17, 46.68], [0.65, 0.76, 44.67], [2.78, 6.17, 44.67], [-2.6, 9.98, 42.66], [-6.99, 6.17, 42.67], [0.65, 0.76, 40.66], [2.78, 6.17, 40.66], [1.74, 6.91, 38.65], [-6.99, 6.17, 38.65], [0.65, 0.76, 36.64], [2.78, 6.17, 36.64], [1.76, 6.91, 34.63], [-7.02, 6.21, 34.61], [-8.01, 6.86, 32.54], [2.76, 6.23, 32.56], [1.82, 6.85, 30.46], [-7.06, 6.16, 30.42], [-7.27, 6.36, 53.89], [-0.17, 3.65, 53.85], [-1.53, 6.91, 52.68], [-1.57, 9.25, 52.69], [-4.77, 6.91, 50.69], [-0.48, 6.18, 50.69], [-1.52, 6.91, 48.68], [-3.73, 6.17, 48.69], [-4.78, 6.91, 46.68], [-0.48, 6.17, 46.68], [-1.52, 6.91, 44.67], [-3.73, 6.17, 44.67], [-0.43, 3.83, 42.66], [-0.48, 6.17, 42.67], [-1.52, 6.91, 40.66], [-3.73, 6.17, 40.66], [-4.78, 6.91, 38.65], [-0.48, 6.17, 38.65], [-1.52, 6.91, 36.64], [-3.73, 6.17, 36.64], [-4.8, 6.91, 34.66], [-0.45, 6.14, 34.66], [-1.54, 6.92, 32.72], [-3.77, 6.19, 32.65], [-4.84, 6.89, 30.64], [-0.54, 6.35, 30.66], [-0.75, 6.36, 53.89], [-2.34, 9.8, 53.85], [2.82, 3.84, 52.68], [2.78, 6.17, 52.69], [-0.43, 3.83, 50.69], [-4.83, 9.25, 50.69], [2.83, 3.83, 48.68], [0.61, 3.1, 48.69], [-0.43, 3.83, 46.68], [-4.82, 9.24, 46.68], [2.83, 3.83, 44.67], [0.61, 3.1, 44.67], [-4.78, 6.91, 42.66], [-4.82, 9.24, 42.67], [2.83, 3.83, 40.66], [0.61, 3.1, 40.66], [-0.43, 3.83, 38.65], [-4.82, 9.24, 38.65], [2.83, 3.83, 36.64], [0.61, 3.1, 36.64], [-0.39, 3.8, 34.59], [-4.86, 9.25, 34.6], [2.77, 3.89, 32.6], [0.57, 3.07, 32.49], [-0.68, 4.01, 30.62], [-4.78, 9.24, 30.61], [-5.09, 9.44, 53.89], [2.01, 6.72, 53.85]], "largest_force_eV_per_A": 0.033}, "notes_on_the_results": {"warnings": ["Spin–orbit coupling may close or invert PbSe's gap, so its edges may be out by a few tenths of an eV.", "The slab of SiGe carries a field. The values are less sure for that.", "Alone, the slab of SiGe has states deep in its gap, as a face that isn't fully reconstructed does. Its bare levels, the dipole and the work may therefore be far from a real surface's, and so may the line-up where the crystals hardly bond.", "The joined cell has rearranged, moving an atom of Pb in PbSe by 2.4 Å, and another search could end elsewhere.", "The comparison with measurements had no search of the whole zone, and took every spin–orbit shift from r²SCAN, so it doesn't test how the edges of PbSe are found here."], "why_null": "Values of bare_ionisation_energy_eV, bare_electron_affinity_eV, valence_offset_eV, conduction_offset_eV, interface_dipole_eV and alignment that aren't known to be sound are left out."}, "run_times": ["structure search with the learned potential PET-MAD and D3 (170 atoms): 584 s on 16 vCPUs (AMD EPYC).", "r²SCAN+rVV10 potentials and edges of a bulk crystal in our DFT code, 2 runs (2 atoms): 3 to 4 s each on 16 vCPUs (AMD EPYC).", "HSE06 band edges of a bulk crystal in our DFT code, 2 runs (2 atoms): 4 to 6 s each on 16 vCPUs (AMD EPYC).", "r²SCAN+rVV10 relaxation of a slab in our DFT code, 3 runs (66 to 170 atoms): 30 to 488 s each on 16 vCPUs (AMD EPYC).", "r²SCAN+rVV10 single point of a slab in our DFT code, 3 runs (66 to 170 atoms): 59 to 241 s each on 16 vCPUs (AMD EPYC).", "HSE06 band edges of PbSe, at listed points and over the zone, in our DFT code (2 atoms): 9 s on 16 vCPUs (Intel Xeon).", "HSE06 band edges of PbSe over the zone, without and with spin–orbit coupling, each started from r²SCAN, in our DFT code (2 atoms): 41 s on 16 vCPUs (Intel Xeon).", "HSE06 band edges of SiGe, at listed points and over the zone, in our DFT code (2 atoms): 6 s on 16 vCPUs (AMD EPYC)."]}